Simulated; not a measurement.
{"formula": "AuS", "space_group": "C2/c", "property": "Bader charges", "method": {"name": "r²SCAN, with Bader's analysis of the density", "program": "our DFT code", "known_error": "In our tests on over 100 crystals, our DFT code's and VASP's mean charges of an element differed by 0.01 e in the median, and by about 0.3 e at most, in perchlorates, where our DFT code's match a calculation with all the electrons."}, "notes": ["A Bader charge is not an oxidation state: in a salt it's usually smaller, and in an alloy it also counts how the atoms share the space.", "Our own script averages the atoms' charges, and gives any maximum of the density on a bond between two like atoms of a non-metal or metalloid to those atoms.", "Electrons between the atoms, as in an electride, count as an atom's unless the density has a maximum there.", "The values leave out spin–orbit coupling."], "caution": "The crystal's structure or ground state is in some doubt; see the notes after the results.", "values": {"mean_charges_e": {"Au": 0.32, "S": -0.32}, "mean_basin_volumes_Å3": {"Au": 21.4, "S": 19.2}}, "structure": {"cell": {"a": 5.875, "b": 4.577, "c": 6.365, "beta": 108.44}, "sites": [["Au", "4c", 0.25, 0.25, 0], ["S", "4e", 0, 0.0897, 0.25]], "relaxed_in": "r²SCAN", "starting_structure": "a guess, made by putting other elements into a known structure and scaling its cell"}, "ground_state": {"method": "r²SCAN", "program": "our DFT code", "energy_above_hull_meV_per_atom": 77, "magnetic_order": "none"}, "notes_on_the_results": {"notes": ["The remaining notes are on the crystal's structure and ground state.", "The crystal's relaxation moved far from the starting structure.", "The crystal lies 77 meV per atom above another structure of this formula, one built by analogy with a form of AuSe, in space group C2/m."]}, "run_times": {"this_property": ["Our DFT code, r²SCAN single point with Bader charges (4 atoms, 2,888 k-points): 11 s on 16 vCPUs (AMD EPYC)."]}}